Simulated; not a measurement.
{"series": "Adsorption of H2S and the thiols, RSH, on TiN(111), with a full layer of O in the places of the next N, beyond DFT", "what_changes": "the group R", "about": "These values are gathered from the members' own records, and the series may have further members that aren't given here. A pair of members is compared in the methods that have both. The methods disagree on it if two put it in opposite orders, each by more than any stated margin, and it's otherwise too close to tell if one is within that margin. Signs are counted likewise. A percentage is null where the mean size is within the margin. Agreement between methods doesn't show that they're right.", "quantities": [{"quantity": "adsorption energy, in eV", "methods_and_checks": ["Plane-wave PAW DFT, with one adsorbate in a periodic slab's cell. A learned potential proposed the poses, r²SCAN+rVV10 relaxed the best, and the other functionals took its lowest structure, which they relaxed again on metals and left as it was elsewhere, so another form may be lower in them. Each value is for the lowest structure found in which the adsorbate stays whole, counted from the clean slab and the free adsorbate, and is negative for binding. A member that reacted in every start, or in effect in its lowest structure, is missing. Reactions weren't searched for and no barrier was calculated, so a member with no remark on a lower product may be only metastable too. Members can also differ in their cell, as each one's coverage shows, and unlike surfaces in their slab's thickness and in how fully they're ended. The methods beyond DFT are single points on r²SCAN+rVV10's structures. The RPA takes the whole slab and PBEsol's orbitals, and rSE adds renormalised single excitations. A CCSD(T)-corrected value is RPA+rSE's on the slab, or failing that r²SCAN+rVV10's, plus CCSD(T)'s difference from it on a capped cluster."], "members": [{"member": "H2S", "note": "1.1 per nm²; no bond to the surface; in r²SCAN+rVV10 its class is unchecked against measurements; in RPA its class is unchecked against measurements", "RPA": -0.13, "r²SCAN+rVV10": -0.18, "rev-vdW-DF2": -0.16, "vdW-DF2": -0.19}, {"member": "EtSH", "note": "1.1 per nm²; S bonded to the surface's Ti at 2.69 Å; in r²SCAN+rVV10 its class is unchecked against measurements; its own record has a doubt; in RPA its class is unchecked against measurements", "RPA": -0.32, "r²SCAN+rVV10": -0.46, "rev-vdW-DF2": -0.39, "vdW-DF2": -0.92}], "agreement": {"margin": 0.05, "all methods": {"on_each_member's_sign": {"agree": 2, "disagree": 0}, "on_each_pair's_order": {"agree": 1, "disagree": 0}}, "r²SCAN+rVV10 against RPA": {"on_each_member's_sign": {"agree": 2, "disagree": 0}, "on_each_pair's_order": {"agree": 1, "disagree": 0}, "mean_difference": -0.095, "mean_absolute_difference_as_percent_of_the_mean_size": 42.2, "mean_absolute_difference_in_changes_between_members_as_percent_of_their_mean_size": 47.4}, "rev-vdW-DF2 against RPA": {"on_each_member's_sign": {"agree": 2, "disagree": 0}, "on_each_pair's_order": {"agree": 1, "disagree": 0}, "mean_difference": -0.05, "mean_absolute_difference_as_percent_of_the_mean_size": 22.2, "mean_absolute_difference_in_changes_between_members_as_percent_of_their_mean_size": 21.1}, "vdW-DF2 against RPA": {"on_each_member's_sign": {"agree": 2, "disagree": 0}, "on_each_pair's_order": {"agree": 1, "disagree": 0}, "mean_difference": -0.33, "mean_absolute_difference_as_percent_of_the_mean_size": 146.7, "mean_absolute_difference_in_changes_between_members_as_percent_of_their_mean_size": 284.2}}}]}